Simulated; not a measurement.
{"material": "Pnma YF₃(010) on Pnma SnS(100)", "family": "junctions of semiconductors and insulators", "design": {"substrate": "SnS", "film": "YF3", "fit": 1}, "method": "One abrupt interface between two stoichiometric slabs in vacuum, at 0 K, with the film strained to the substrate. Indices are on the axes of each space group's standard setting. Each crystal was relaxed beforehand in r²SCAN+rVV10 in VASP. The learned potential PET-MAD ranked its faces and endings, and with D3 chose the arrangement, and but for magnetic metals and some other magnets set the film's thinning and inner displacements and each slab's far face, which DFT holds as they are. r²SCAN+rVV10 in our DFT code (PAW, 480 eV, dipole correction) relaxed up to 6 Å on each side of the interface, and the same atoms of each slab alone, for up to three pairs of endings. The values are those of the pair with the highest work of separation less the cost of its two cuts, which is the potential's less what the bare slabs gain in DFT. Band edges are those of the unstrained bulk crystals in HSE06, plus any spin–orbit shift from r²SCAN in VASP, lined up by the atoms' potentials in each slab's middle, and followed to the interface along any field there.", "check_against_measurements": {"summary": "The valence offsets were compared with published measurements on 103 pairs, whatever face was measured, and the conduction offsets on 40, many of them derived from measured gaps. They were 0.91 and 0.93 eV off (root mean square). Half of the valence offsets were within 0.38 eV, but 19 missed by over 1 eV, and the worst by 3.9 eV. Sorted afterwards, those with a face that is said to be made neutral by a partly filled plane, or with a warning of a field, did no better than predicting no change, and those with a gap of over 6 eV were about 1.2 eV off. The work and the dipole are unchecked. About a fifth of the library was added after this comparison: most of its magnets, ordered alloys and semimetals, every crystal of over 24 atoms, and those with Pr, Nd or a noble gas.", "properties": {"valence offset": {"bar": "missed, with a mean error in a change of 0.92 eV, against a bar of 0.35 and 1.76 for predicting no change", "least_change_taken_as_resolved": "0.95 eV"}, "conduction offset": {"bar": "missed, with a mean error in a change of 0.70 eV, against a bar of 0.35 and 1.42 for predicting no change", "least_change_taken_as_resolved": "0.95 eV"}}}, "warnings": ["Nothing tests how far the two crystals would react in time, or whether this interface could be grown. Other faces, endings or oxygen contents can give very different values."], "substrate": {"formula": "SnS", "space_group": "Pnma", "lattice_lengths_A": [11.164, 3.962, 4.426], "face": "(100)", "cells_in_the_ending": 1, "outer_planes_before_relaxing": "Sn, S at 0.3 Å, S at 2.6 Å, Sn at 2.9 Å", "on_the_relaxed_bare_face": "each element's outermost atom lies at a depth of 0.0 Å for Sn and 0.4 Å for S", "hse06_gap_eV": 1.23, "r2scan_rvv10_gap_without_spin_orbit_coupling_eV": 1.05, "spin_orbit_coupling_included": true, "bare_ionisation_energy_eV": 4.74, "bare_electron_affinity_eV": 3.51}, "film": {"formula": "YF3", "space_group": "Pnma", "lattice_lengths_A": [6.37, 6.835, 4.34], "face": "(010)", "cells_in_the_ending": 1, "outer_planes_before_relaxing": "F₂, Y₂F₂ at 1.3 Å, F₂ at 2.6 Å", "on_the_relaxed_bare_face": "each element's outermost atom lies at a depth of 0.0 Å for F and 1.2 Å for Y", "note": "The lattice lengths are the unstrained crystal's, and the bare levels the strained film's.", "hse06_gap_eV": 10.31, "r2scan_rvv10_gap_without_spin_orbit_coupling_eV": 8.72, "spin_orbit_coupling_included": true, "bare_ionisation_energy_eV": 10.7, "bare_electron_affinity_eV": 0.39}, "fit": "3 cells of YF₃(010) on 5 of SnS(100), with [001] along [001], in 87.7 Å² and 224 atoms; the film is strained by +3.7% and +2.0% in the plane and −1.8% along its normal", "values": {"valence_offset_eV": -5.89, "conduction_offset_eV": 3.2, "work_of_separation_J_per_m2": 0.27, "shortest_distance_across_A": 2.89, "interface_dipole_eV": 0.08, "alignment": "straddling (type I), with the lower conduction edge in SnS and the higher valence edge in SnS"}, "standard_errors": {}, "definitions": {"valence_offset_eV": "The film's valence edge less the substrate's.", "conduction_offset_eV": "The film's conduction edge less the substrate's.", "work_of_separation_J_per_m2": "The energy to part the interface into two relaxed slabs, with the film still strained.", "shortest_distance_across_A": "The shortest distance between an atom of the substrate and one of the film.", "interface_dipole_eV": "How far joining raises the film's levels against the substrate's, from where a common vacuum level puts them."}, "search": ["the learned potential PET-MAD, with D3's dispersion, relaxed 32 placings, and has a work of separation of 0.27 J/m² for this one", "SnS ends, before relaxing and in one cell of its face, in Sn, S at 0.3 Å, S at 2.6 Å, Sn at 2.9 Å", "YF₃ ends, before relaxing and in one cell of its face, in F₂, Y₂F₂ at 1.3 Å, F₂ at 2.6 Å"], "other_endings": [], "bonding": "shortest distance across 2.89 Å (F–Sn, the film's atom first); contacts within 1.17 times their covalent radii and 0.7 Å of both atoms' shortest: none", "structure": {"cell_A": [[0.0, 4.426, 0.0], [-19.811, 0.0, 0.0], [0.0, 0.0, 56.0]], "symbols": "Sn S S Sn Sn S S Sn Sn S S Sn Sn S S Sn Sn S S Sn Sn S S Sn Sn S S Sn Sn S S Sn Sn S S Sn Sn S S Sn Sn S S Sn Sn S S Sn Sn S S Sn Sn S S Sn Sn S S Sn Sn S S Sn Sn S S Sn Sn S S Sn Sn S S Sn Sn S S Sn F F Y Y F F F F F F Y Y F F F F F F Y Y F F F F F F Y Y F F F F F F Y Y F F F F F F Y Y F F F F F F Y Y F F F F F F Y Y F F F F F F Y Y F F F F F F Y Y F F F F F F Y Y F F F F F F Y Y F F F F F F Y Y F F F F F F Y Y F F F F F F Y Y F F F F F F Y Y F F F F F F Y Y F F F F F F Y Y F F F F", "substrate_atoms": 80, "positions_from_the_learned_potential_A": [[-12.88, 3.97, 7.17], [-14.86, 2.23, 7.54], [-12.88, 0.01, 9.74], [-14.87, 1.74, 10.09], [-12.88, 2.77, 12.78], [-14.86, 0.07, 13.13], [-12.88, 2.28, 15.38], [-14.86, 0.56, 15.72], [-12.88, 3.87, 18.37], [-14.86, 2.14, 18.71], [-12.88, 4.36, 20.96], [-14.86, 1.66, 21.3], [-12.88, 2.68, 24.01], [-14.86, 4.42, 24.3], [-12.9, 2.18, 26.56], [-14.86, 0.41, 26.92], [-8.92, 3.97, 7.17], [-10.9, 2.23, 7.54], [-8.92, 0.01, 9.74], [-10.91, 1.74, 10.09], [-8.91, 2.77, 12.78], [-10.9, 0.07, 13.13], [-8.91, 2.28, 15.38], [-10.9, 0.56, 15.72], [-8.91, 3.87, 18.37], [-10.9, 2.14, 18.71], [-8.91, 4.36, 20.96], [-10.9, 1.66, 21.3], [-8.93, 2.7, 23.99], [-10.9, 4.42, 24.36], [-8.9, 2.24, 26.54], [-10.88, 0.5, 26.94], [-4.96, 3.97, 7.17], [-6.94, 2.23, 7.54], [-4.96, 0.01, 9.74], [-6.94, 1.74, 10.09], [-4.95, 2.77, 12.78], [-6.93, 0.07, 13.13], [-4.95, 2.28, 15.38], [-6.93, 0.56, 15.72], [-4.95, 3.87, 18.37], [-6.93, 2.14, 18.71], [-4.95, 4.36, 20.96], [-6.93, 1.66, 21.3], [-4.93, 2.71, 23.95], [-6.94, 0.01, 24.32], [-4.94, 2.23, 26.46], [-6.92, 0.52, 26.88], [-1.0, 3.97, 7.17], [-2.98, 2.23, 7.54], [-1.0, 0.01, 9.74], [-2.98, 1.74, 10.09], [-0.99, 2.77, 12.78], [-2.97, 0.07, 13.13], [-0.99, 2.28, 15.38], [-2.97, 0.56, 15.72], [-0.99, 3.87, 18.37], [-2.97, 2.14, 18.71], [-0.99, 4.36, 20.96], [-2.97, 1.66, 21.3], [-0.98, 2.7, 24.0], [-2.95, 0.01, 24.31], [-1.0, 2.22, 26.53], [-2.97, 0.49, 26.9], [-16.84, 3.97, 7.17], [-18.83, 2.23, 7.54], [-16.85, 0.01, 9.74], [-18.83, 1.74, 10.09], [-16.84, 2.77, 12.78], [-18.82, 0.07, 13.13], [-16.84, 2.28, 15.38], [-18.82, 0.56, 15.72], [-16.84, 3.87, 18.37], [-18.82, 2.14, 18.71], [-16.84, 4.36, 20.96], [-18.82, 1.66, 21.3], [-16.83, 2.69, 24.01], [-18.81, 4.43, 24.38], [-16.82, 2.19, 26.56], [-18.82, 0.52, 26.93], [-9.51, 3.74, 48.83], [-12.82, 0.18, 48.83], [-8.06, 0.47, 47.58], [-11.36, 3.45, 47.58], [-10.43, 1.36, 47.64], [-13.73, 2.57, 47.64], [-12.76, 0.28, 46.28], [-9.46, 3.65, 46.28], [-8.31, 1.39, 45.48], [-11.61, 2.54, 45.48], [-12.98, 1.16, 44.2], [-9.68, 2.76, 44.2], [-10.71, 0.47, 44.19], [-7.41, 3.45, 44.19], [-11.63, 2.55, 42.93], [-8.33, 1.37, 42.94], [-9.47, 3.59, 42.1], [-12.77, 0.33, 42.1], [-8.12, 0.57, 40.84], [-11.42, 3.37, 40.84], [-10.39, 1.24, 40.84], [-13.69, 2.68, 40.84], [-12.77, 0.34, 39.58], [-9.47, 3.59, 39.58], [-8.33, 1.38, 38.74], [-11.63, 2.54, 38.74], [-12.98, 1.14, 37.48], [-9.68, 2.77, 37.48], [-10.71, 0.47, 37.48], [-7.41, 3.45, 37.48], [-11.63, 2.55, 36.22], [-8.33, 1.37, 36.23], [-9.47, 3.59, 35.39], [-12.77, 0.33, 35.38], [-8.13, 0.56, 34.15], [-11.42, 3.38, 34.14], [-10.4, 1.24, 34.12], [-13.7, 2.69, 34.11], [-12.79, 0.34, 32.83], [-9.48, 3.59, 32.85], [-8.34, 1.42, 32.05], [-11.62, 2.51, 32.04], [-13.01, 1.26, 30.76], [-9.71, 2.71, 30.76], [-10.67, 0.36, 30.69], [-7.39, 3.54, 30.69], [-11.52, 2.38, 29.48], [-8.28, 1.49, 29.52], [-2.91, 3.74, 48.83], [-6.21, 0.18, 48.83], [-1.45, 0.47, 47.58], [-4.76, 3.45, 47.58], [-3.83, 1.36, 47.64], [-7.13, 2.57, 47.64], [-6.16, 0.28, 46.28], [-2.86, 3.65, 46.28], [-1.7, 1.39, 45.48], [-5.01, 2.54, 45.48], [-6.38, 1.16, 44.2], [-3.08, 2.76, 44.2], [-4.11, 0.47, 44.19], [-0.8, 3.45, 44.19], [-5.03, 2.55, 42.93], [-1.72, 1.37, 42.94], [-2.86, 3.59, 42.1], [-6.17, 0.33, 42.1], [-1.52, 0.57, 40.84], [-4.82, 3.37, 40.84], [-3.79, 1.24, 40.84], [-7.09, 2.68, 40.84], [-6.17, 0.34, 39.58], [-2.86, 3.59, 39.58], [-1.72, 1.38, 38.74], [-5.03, 2.54, 38.74], [-6.37, 1.14, 37.48], [-3.08, 2.77, 37.48], [-4.11, 0.47, 37.48], [-0.8, 3.45, 37.48], [-5.03, 2.55, 36.22], [-1.72, 1.37, 36.23], [-2.86, 3.59, 35.39], [-6.17, 0.33, 35.38], [-1.52, 0.55, 34.15], [-4.82, 3.37, 34.15], [-3.79, 1.24, 34.13], [-7.09, 2.68, 34.13], [-6.19, 0.31, 32.85], [-2.89, 3.6, 32.84], [-1.75, 1.42, 32.05], [-5.04, 2.49, 32.06], [-6.43, 1.21, 30.78], [-3.15, 2.7, 30.77], [-4.08, 0.36, 30.7], [-0.79, 3.54, 30.68], [-4.99, 2.39, 29.53], [-1.73, 1.5, 29.51], [-16.12, 3.74, 48.83], [-19.42, 0.18, 48.83], [-14.66, 0.47, 47.58], [-17.96, 3.45, 47.58], [-17.03, 1.36, 47.64], [-0.52, 2.57, 47.64], [-19.37, 0.28, 46.28], [-16.06, 3.65, 46.28], [-14.91, 1.39, 45.48], [-18.21, 2.54, 45.48], [-19.59, 1.16, 44.2], [-16.28, 2.76, 44.2], [-17.31, 0.47, 44.19], [-14.01, 3.45, 44.19], [-18.24, 2.55, 42.93], [-14.93, 1.37, 42.94], [-16.07, 3.59, 42.1], [-19.38, 0.33, 42.1], [-14.73, 0.57, 40.84], [-18.02, 3.37, 40.84], [-16.99, 1.24, 40.84], [-0.49, 2.68, 40.84], [-19.38, 0.34, 39.58], [-16.07, 3.59, 39.58], [-14.93, 1.38, 38.74], [-18.24, 2.54, 38.74], [-19.58, 1.14, 37.48], [-16.29, 2.77, 37.48], [-17.31, 0.47, 37.48], [-14.01, 3.45, 37.48], [-18.24, 2.55, 36.22], [-14.93, 1.37, 36.23], [-16.07, 3.59, 35.39], [-19.38, 0.33, 35.38], [-14.73, 0.56, 34.13], [-18.03, 3.37, 34.14], [-17.0, 1.24, 34.11], [-0.48, 2.68, 34.11], [-19.4, 0.32, 32.83], [-16.1, 3.61, 32.82], [-14.94, 1.44, 32.01], [-18.24, 2.49, 32.03], [-19.67, 1.23, 30.76], [-16.36, 2.69, 30.74], [-17.24, 0.37, 30.63], [-13.92, 3.59, 30.64], [-18.24, 2.4, 29.5], [-14.87, 1.59, 29.46]], "relaxed_positions_A": [[-12.88, 3.97, 7.17], [-14.86, 2.23, 7.54], [-12.88, 0.01, 9.74], [-14.87, 1.74, 10.09], [-12.88, 2.77, 12.78], [-14.86, 0.07, 13.13], [-12.88, 2.28, 15.38], [-14.86, 0.56, 15.72], [-12.88, 3.87, 18.37], [-14.86, 2.14, 18.71], [-12.88, 4.36, 20.96], [-14.86, 1.66, 21.3], [-12.88, 2.69, 23.98], [-14.87, 4.42, 24.31], [-12.89, 2.19, 26.54], [-14.86, 0.43, 26.88], [-8.92, 3.97, 7.17], [-10.9, 2.23, 7.54], [-8.92, 0.01, 9.74], [-10.91, 1.74, 10.09], [-8.91, 2.77, 12.78], [-10.9, 0.07, 13.13], [-8.91, 2.28, 15.38], [-10.9, 0.56, 15.72], [-8.91, 3.87, 18.37], [-10.9, 2.14, 18.71], [-8.91, 4.36, 20.96], [-10.9, 1.66, 21.3], [-8.92, 2.71, 23.98], [-10.9, 4.43, 24.37], [-8.9, 2.23, 26.54], [-10.89, 0.5, 26.92], [-4.96, 3.97, 7.17], [-6.94, 2.23, 7.54], [-4.96, 0.01, 9.74], [-6.94, 1.74, 10.09], [-4.95, 2.77, 12.78], [-6.93, 0.07, 13.13], [-4.95, 2.28, 15.38], [-6.93, 0.56, 15.72], [-4.95, 3.87, 18.37], [-6.93, 2.14, 18.71], [-4.95, 4.36, 20.96], [-6.93, 1.66, 21.3], [-4.95, 2.73, 23.92], [-6.94, 0.01, 24.35], [-4.94, 2.23, 26.45], [-6.9, 0.52, 26.88], [-1.0, 3.97, 7.17], [-2.98, 2.23, 7.54], [-1.0, 0.01, 9.74], [-2.98, 1.74, 10.09], [-0.99, 2.77, 12.78], [-2.97, 0.07, 13.13], [-0.99, 2.28, 15.38], [-2.97, 0.56, 15.72], [-0.99, 3.87, 18.37], [-2.97, 2.14, 18.71], [-0.99, 4.36, 20.96], [-2.97, 1.66, 21.3], [-0.99, 2.71, 23.97], [-2.96, 0.02, 24.32], [-1.01, 2.22, 26.52], [-2.98, 0.49, 26.88], [-16.84, 3.97, 7.17], [-18.83, 2.23, 7.54], [-16.85, 0.01, 9.74], [-18.83, 1.74, 10.09], [-16.84, 2.77, 12.78], [-18.82, 0.07, 13.13], [-16.84, 2.28, 15.38], [-18.82, 0.56, 15.72], [-16.84, 3.87, 18.37], [-18.82, 2.14, 18.71], [-16.84, 4.36, 20.96], [-18.82, 1.66, 21.3], [-16.85, 2.69, 24.0], [-18.82, 4.43, 24.41], [-16.83, 2.19, 26.57], [-18.84, 0.53, 26.94], [-9.51, 3.78, 48.81], [-12.81, 0.21, 48.81], [-8.05, 0.5, 47.57], [-11.36, 3.49, 47.57], [-10.43, 1.39, 47.62], [-13.73, 2.61, 47.62], [-12.76, 0.31, 46.26], [-9.46, 3.68, 46.26], [-8.3, 1.42, 45.47], [-11.61, 2.57, 45.46], [-12.98, 1.19, 44.19], [-9.68, 2.8, 44.19], [-10.71, 0.5, 44.18], [-7.41, 3.48, 44.18], [-11.63, 2.58, 42.92], [-8.32, 1.41, 42.93], [-9.46, 3.62, 42.09], [-12.77, 0.37, 42.08], [-8.12, 0.6, 40.83], [-11.42, 3.4, 40.83], [-10.39, 1.27, 40.83], [-13.69, 2.72, 40.83], [-12.77, 0.37, 39.57], [-9.46, 3.63, 39.57], [-8.33, 1.41, 38.73], [-11.63, 2.58, 38.73], [-12.97, 1.17, 37.47], [-9.68, 2.8, 37.47], [-10.71, 0.5, 37.47], [-7.4, 3.49, 37.47], [-11.63, 2.58, 36.21], [-8.32, 1.41, 36.22], [-9.46, 3.62, 35.38], [-12.77, 0.37, 35.37], [-8.11, 0.57, 34.12], [-11.41, 3.42, 34.12], [-10.39, 1.27, 34.13], [-13.69, 2.72, 34.12], [-12.78, 0.37, 32.84], [-9.47, 3.63, 32.85], [-8.33, 1.46, 32.07], [-11.62, 2.54, 32.06], [-13.02, 1.3, 30.76], [-9.72, 2.73, 30.76], [-10.67, 0.4, 30.73], [-7.38, 3.57, 30.71], [-11.55, 2.43, 29.52], [-8.3, 1.52, 29.55], [-2.91, 3.78, 48.81], [-6.21, 0.21, 48.81], [-1.45, 0.5, 47.57], [-4.75, 3.49, 47.57], [-3.82, 1.39, 47.62], [-7.12, 2.61, 47.62], [-6.16, 0.31, 46.26], [-2.85, 3.68, 46.26], [-1.7, 1.42, 45.47], [-5.0, 2.57, 45.46], [-6.38, 1.19, 44.19], [-3.07, 2.8, 44.19], [-4.1, 0.5, 44.18], [-0.8, 3.48, 44.18], [-5.03, 2.58, 42.92], [-1.72, 1.41, 42.93], [-2.86, 3.62, 42.09], [-6.17, 0.37, 42.08], [-1.52, 0.6, 40.83], [-4.81, 3.4, 40.83], [-3.78, 1.27, 40.83], [-7.09, 2.72, 40.83], [-6.17, 0.37, 39.57], [-2.86, 3.63, 39.57], [-1.72, 1.41, 38.73], [-5.03, 2.58, 38.73], [-6.37, 1.17, 37.47], [-3.07, 2.8, 37.47], [-4.1, 0.5, 37.47], [-0.8, 3.49, 37.47], [-5.03, 2.58, 36.21], [-1.72, 1.41, 36.22], [-2.86, 3.62, 35.38], [-6.17, 0.37, 35.37], [-1.51, 0.57, 34.12], [-4.81, 3.41, 34.12], [-3.78, 1.27, 34.13], [-7.08, 2.71, 34.14], [-6.18, 0.34, 32.84], [-2.88, 3.63, 32.84], [-1.74, 1.47, 32.06], [-5.04, 2.51, 32.07], [-6.44, 1.25, 30.76], [-3.16, 2.73, 30.76], [-4.09, 0.39, 30.72], [-0.79, 3.59, 30.7], [-5.0, 2.43, 29.55], [-1.73, 1.54, 29.54], [-16.11, 3.78, 48.81], [-19.42, 0.21, 48.81], [-14.66, 0.5, 47.57], [-17.96, 3.49, 47.57], [-17.03, 1.39, 47.62], [-0.52, 2.61, 47.62], [-19.36, 0.31, 46.26], [-16.06, 3.68, 46.26], [-14.91, 1.42, 45.47], [-18.21, 2.57, 45.46], [-19.58, 1.19, 44.19], [-16.28, 2.8, 44.19], [-17.31, 0.5, 44.18], [-14.01, 3.48, 44.18], [-18.23, 2.58, 42.92], [-14.93, 1.41, 42.93], [-16.07, 3.62, 42.09], [-19.37, 0.37, 42.08], [-14.72, 0.6, 40.83], [-18.02, 3.4, 40.83], [-16.99, 1.27, 40.83], [-0.48, 2.72, 40.83], [-19.37, 0.37, 39.57], [-16.07, 3.63, 39.57], [-14.93, 1.41, 38.73], [-18.23, 2.58, 38.73], [-19.58, 1.17, 37.47], [-16.28, 2.8, 37.47], [-17.31, 0.5, 37.47], [-14.01, 3.49, 37.47], [-18.23, 2.58, 36.21], [-14.93, 1.41, 36.22], [-16.07, 3.62, 35.38], [-19.37, 0.37, 35.37], [-14.72, 0.58, 34.11], [-18.02, 3.41, 34.11], [-16.99, 1.28, 34.13], [-0.48, 2.71, 34.13], [-19.39, 0.35, 32.83], [-16.1, 3.64, 32.82], [-14.93, 1.49, 32.04], [-18.24, 2.51, 32.05], [-19.67, 1.27, 30.74], [-16.36, 2.72, 30.74], [-17.24, 0.4, 30.67], [-13.92, 3.63, 30.69], [-18.23, 2.44, 29.54], [-14.87, 1.62, 29.51]], "largest_force_eV_per_A": 0.05}, "run_times": ["structure search with the learned potential PET-MAD and D3 (224 atoms): 533 s on 16 vCPUs (AMD EPYC).", "r²SCAN+rVV10 potentials and edges of a bulk crystal in our DFT code, 2 runs (8 to 16 atoms): 5 to 8 s each on 16 vCPUs (AMD EPYC, Intel Xeon).", "HSE06 band edges of a bulk crystal in our DFT code, 2 runs (8 to 16 atoms): 9 to 20 s each on 16 vCPUs (Intel Xeon).", "r²SCAN+rVV10 relaxation of a slab in our DFT code, 3 runs (80 to 224 atoms): 138 to 1,598 s each on 16 vCPUs (Intel Xeon).", "r²SCAN+rVV10 single point of a slab in our DFT code (224 atoms): 366 s on 60 vCPUs (Intel Xeon).", "r²SCAN+rVV10 single point of a slab in our DFT code, 2 runs (80 to 144 atoms): 132 to 149 s each on 16 vCPUs (Intel Xeon)."]}